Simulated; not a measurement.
{"what": "One Ar atom of 50 eV hits Mo(110), with half a layer of O in threefold hollows (2×1), along the normal, as an ion from a plasma would", "aimed_at": "a point 0.1 Å from the highest atom, which is O", "series": "Other records change one of the energy, the projectile, the angle, the aim and the surface.", "method": "Born–Oppenheimer dynamics on r²SCAN forces from plane-wave PAW DFT in VASP, at a cutoff of 400 eV, with the PAW files Mo_sv_GW, O_GW_new and Ar_GW, the Γ point, Gaussian smearing of 0.2 eV and no dipole correction. Our script moved the atoms by velocity Verlet, with a varying time step. The slab was relaxed in r²SCAN, to forces of 0.03 eV/Å, and starts at rest, with no thermal or zero-point motion. The Ar arrives as a neutral atom with 50 eV far from the surface, and stands for an ion that has been neutralised on its way in. The atoms at the slab's back are on weak springs, with friction and a mass of at least 16 daltons, so that they take up the shock as a deep solid would. Atoms over 5.4 Å to the side of the first contact have a weaker friction, which takes up what would have spread sideways, unless the projectile has touched them or they're off their sites. Spin-polarised states are tried as atoms come loose, but only for H and for those with two or more unpaired electrons when free, and not always for fast ones, which can be taken out from 1 Å beyond a bond's length. If a trial's state is lower, and the atom or group that gains the moment is loose, that gets the difference back as motion, having been pulled back by too high a state. Otherwise the difference is lost. Whatever comes clear of the slab is taken out of the cell, and its energy is corrected for the rest of its way by calculating it and the slab apart. The run ends 60 fs after the last atom had 1 eV or was on its way out, or at a limit of time or steps. It goes on for up to 510 fs after the hardest collision while a halogen, or a projectile heavier than He, is driven in and most of the energy is potential, since it may then rebound. If a bond has changed, an atom other than H is over 2 Å from its place, or the slab has gained or lost an atom, it's then relaxed with its back held, which is a sudden quench.", "surface": "The slab was cut from the bulk crystal, with 4 atomic layers. The lowest 2 are held at the bulk's places. The pattern of O is borrowed from W(110). For this impact it was repeated sideways, to 1.62 times the area and thickened by 2.2 Å of its crystal. The cell is Mo₁₃₀O₁₃, over 182 Å², and 10.0 Å thick. Here only 26 atoms count as its back, and the rest are free.", "known_errors": "This is one trajectory, and no yield or mean. The first collision changes smoothly with the aim and the energy, but what leaves and what damage stays can change wholly with a shift of a few tenths of an Å, as a real surface's vibrations would bring. The surface is undamaged, where one under a plasma is soon disordered. The electrons stay in their ground state, so an ion's neutralisation energy and any heating of the electrons are left out. Along the part of its path that lies no more than 1 Å outside the slab, Lindhard and Scharff's formula puts the projectile's loss to them at 0.8 eV (2% of its energy), which is only a rough guide for so slow an atom. The usual cells' sizes and frictions were tested with the learned potential NEP89 and a ZBL repulsion, on 780 impacts of Ar at 25 to 75 eV on 13 surfaces, against cells of about 800 to 1,500 atoms, which for the amorphous ones were wider but no deeper. The projectile's fate was the same in 97%, and the energy that it kept differed by a mean 0.4% of the impact's. Where either cell lost an atom off its top, both lost as many in about 70%. The counts of broken bonds differed by 28% of their mean. This sort of impact hasn't been checked against measurements.", "depths": "Depths count down from the host's top, which is the highest atom of its own elements in the slab at rest, outside any loose molecule, and are negative above that. Bonds are judged by distance.", "first_atoms_near_the_line_of_flight_in_r²SCAN": [{"atom": "O", "depth_Å": -1.12, "off_the_line_by_Å": 0.1, "bonded_to": "3 Mo", "its_shortest_bond_Å": 2.03, "Bader_charge_e": -1.08}, {"atom": "Mo", "depth_Å": 0.0, "off_the_line_by_Å": 1.65, "bonded_to": "10 Mo and 2 O", "its_shortest_bond_Å": 2.04, "Bader_charge_e": 0.61}, {"atom": "Mo", "depth_Å": 0.0, "off_the_line_by_Å": 1.66, "bonded_to": "10 Mo and 2 O", "its_shortest_bond_Å": 2.04, "Bader_charge_e": 0.61}, {"atom": "Mo", "depth_Å": 0.08, "off_the_line_by_Å": 1.74, "bonded_to": "10 Mo and 1 O", "its_shortest_bond_Å": 2.03, "Bader_charge_e": 0.36}], "outcome_in_r²SCAN": "The Ar is reflected, and keeps 1.64 eV (3.3% of its energy). Nothing else leaves within 672 fs. Once relaxed, atoms of the slab that have moved by over 1 Å: 2 Mo and 3 O (the deepest began 0.1 Å beneath the host's top), of which 2 took a like atom's place. The furthest move is 5.21 Å. Bonds between its remaining atoms that are broken: 10 Mo–Mo and 8 Mo–O. New ones: 12 Mo–O and 10 Mo–Mo (1.96 to 3.19 Å).", "the_trajectory_in_r²SCAN": {"fs": 672, "steps": 289, "the_projectile's_greatest_depth_Å": -1.13, "its_closest_approaches_Å": {"Mo": 2.14, "O": 1.21}, "what_came_clear": [{"what": "Ar", "through": "the top", "clear_after_fs": 154, "kinetic_energy_far_away_eV": 1.64, "degrees_from_the_normal": 12, "turned_by_degrees": 168, "cost_of_the_rest_of_its_way_when_taken_out_eV": 0.03}], "greatest_kinetic_energy_of_one_of_the_slab's_atoms_eV": {"Mo": {"in_the_trajectory": 16.69, "from_a_head-on_collision_of_two_free_atoms": 41.51}, "O": {"in_the_trajectory": 32.95, "from_a_head-on_collision_of_two_free_atoms": 40.84}}, "where_the_energy_is_at_the_end_eV": {"the_motion_of_all_that_left": 1.64, "the_motion_of_all_that_stayed": 9.5, "potential_energy": 12.77, "taken_up_by_friction": 26.6, "lost_by_the_total's_error": -0.51}, "some_steps": {"columns": ["fs", "the projectile's depth, Å", "its kinetic energy, eV", "its nearest atom, Å", "the slab's kinetic energy, eV", "the potential energy, eV"], "rows": [[0.8, -4.44, 50.02, "O 3.32", 0.0, -0.01], [5.0, -3.79, 49.86, "O 2.67", 0.0, 0.13], [9.2, -3.14, 48.19, "O 2.04", 0.03, 1.75], [13.6, -2.49, 39.23, "O 1.47", 1.05, 9.69], [17.7, -1.99, 23.09, "O 1.21", 7.05, 19.9], [20.0, -1.77, 13.35, "O 1.27", 15.27, 21.37], [36.9, -1.15, 0.34, "O 2.11", 37.67, 12.15], [70.3, -1.68, 1.33, "O 2.70", 25.73, 23.26], [93.5, -2.29, 1.61, "O 2.93", 19.91, 28.59], [115.3, -2.89, 1.69, "O 3.24", 14.52, 33.1], [138.9, -3.55, 1.68, "O 3.62", 10.64, 35.39], [180.9, null, null, null, 17.1, 25.86], [633.6, null, null, null, 10.08, 13.49]]}}, "the_hardest_collision": {"about": "The step with the greatest force on the projectile, before anything had left. Its potential energy counts from the slab at rest and the projectile far away, and is a single point in each method on r²SCAN's structures. ", "fs": 17.7, "depth_Å": -1.99, "nearest_atom": "O", "distance_Å": 1.21, "r²SCAN_force_eV_per_Å": 47.3, "the_projectile's_kinetic_energy_eV": 23.09, "potential_energy_eV": {"r²SCAN": 19.9, "r²SCAN+rVV10": 19.68, "PBEsol": 18.93, "RPBE": 20.54}, "the_methods'_spread": "1.61 eV, which is 3% of the impact's energy"}, "afterwards": {"about": "The slab was relaxed in r²SCAN to forces of 0.05 eV/Å, which can leave a few tenths of an eV of strain. The lasting energy is that of this slab, and of each atom or group that was taken out, relaxed and at rest, over the untouched slab's and the free projectile's. The other methods' are single points on r²SCAN's structures. One k-point couples the damage to its periodic images, so each method's value includes +0.28 eV, by which a shifted 2×2 mesh changes r²SCAN's on the same structures.", "lasting_energy_eV (negative is downhill)": {"r²SCAN": 4.06, "r²SCAN+rVV10": 4.06, "PBEsol": 3.91, "RPBE": 4.08}, "methods_on_its_sign": "they agree", "starting_places_with_no_like_atom_within_1_Å": "3 O", "the_furthest_moves_of_over_1_Å": ["O from -0.10 -0.04 1.12 to -2.58 -0.39 -3.45", "O from 0.81 -2.60 1.12 to -2.65 -0.02 1.23", "Mo from 3.94 -0.87 -0.08 to 1.31 -0.91 -0.13", "Mo from 1.35 -0.98 0.00 to 3.94 -0.85 -0.03", "O from 1.72 -5.17 1.12 to 0.76 -4.37 1.11"]}, "starting_structure": {"about": "36 atoms at and beneath the first contact, relaxed in r²SCAN. All places are in Cartesian Å, with x and y from the aim, and z from the host's top. The line of flight crosses x = y = 0 at z = 1.11.", "cell": [[-9.076, 10.268, 0.0], [-6.353, -12.835, 0.0], [0.0, 0.0, 24.0]], "atoms": ["O -0.10 -0.04 1.12", "O 0.81 -2.60 1.12", "O -1.00 2.53 1.12", "O 4.44 2.53 1.12", "O -4.64 -2.60 1.12", "O 5.35 -0.03 1.12", "Mo 0.44 1.59 0.00", "Mo 1.35 -0.98 0.00", "Mo -0.47 4.16 0.00", "Mo 2.25 -3.55 0.00", "Mo -4.10 -0.98 0.00", "Mo -3.19 -3.55 0.00", "Mo -5.01 1.59 0.00", "Mo -1.51 -0.87 -0.08", "Mo -2.42 1.69 -0.08", "Mo 3.03 1.69 -0.08", "Mo -0.60 -3.44 -0.08", "Mo 3.94 -0.87 -0.08", "Mo 2.12 4.26 -0.08", "Mo -3.32 4.26 -0.08", "Mo -0.50 0.35 -2.22", "Mo 0.40 -2.22 -2.22", "Mo -1.41 2.91 -2.22", "Mo 4.94 0.35 -2.22", "Mo 1.31 -4.79 -2.22", "Mo 4.03 2.91 -2.22", "Mo 2.20 0.36 -2.27", "Mo 1.30 2.92 -2.27", "Mo -2.33 -2.21 -2.27", "Mo -3.24 0.36 -2.27", "Mo 3.11 -2.21 -2.27", "Mo -1.43 -4.78 -2.27", "Mo -1.40 -0.95 -4.49", "Mo -2.31 1.61 -4.49", "Mo 1.31 -0.93 -4.49", "Mo 0.41 1.63 -4.49"]}, "run_times": ["r²SCAN relaxation in VASP (143 atoms): 10,318 s on 32 vCPUs (AMD EPYC).", "single points of a free atom or molecule in VASP, in several spin states (r²SCAN) (1 atoms): 32 s on 16 vCPUs (AMD EPYC).", "a leg of a r²SCAN trajectory in VASP, 8 runs (144 atoms): 3,088 to 12,537 s each on 32 vCPUs (AMD EPYC, Intel Xeon).", "single points in VASP (r²SCAN, r²SCAN+rVV10, PBEsol, RPBE), 3 runs (143 to 144 atoms): 1,731 to 2,962 s each on 32 vCPUs (AMD EPYC, Intel Xeon).", "single points of a free atom or molecule in VASP, in several spin states (r²SCAN, r²SCAN+rVV10, PBEsol, RPBE) (1 atoms): 54 s on 16 vCPUs (AMD EPYC).", "r²SCAN relaxation in VASP, after an impact (143 atoms): 5,915 s on 32 vCPUs (AMD EPYC).", "single point in VASP (r²SCAN), 2 runs (143 atoms): 4,069 to 4,682 s each on 32 vCPUs (AMD EPYC, Intel Xeon).", "r²SCAN single point in VASP, with Bader's charges by critic2 (143 atoms): 1,373 s on 32 vCPUs (Intel Xeon)."]}